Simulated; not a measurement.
{"material": "I4/m Ti₅Te₄(110) on P4mm BaTiO₃(210)", "family": "metals on semiconductors and insulators", "design": {"substrate": "BaTiO3", "film": "Ti5Te4", "fit": 1}, "method": "One abrupt interface between two stoichiometric slabs in vacuum, at 0 K, with the film strained to the substrate. Indices are on the axes of each space group's standard setting. Each crystal was relaxed beforehand in r²SCAN+rVV10 in VASP. The learned potential PET-MAD ranked its faces and endings, and with D3 chose the arrangement, and but for magnetic metals and some other magnets set the film's thinning and inner displacements and each slab's far face, which DFT holds as they are. r²SCAN+rVV10 in our DFT code (PAW, 480 eV, dipole correction) relaxed up to 6 Å on each side of the interface, and the same atoms of each slab alone, for up to three pairs of endings. The values are those of the pair with the highest work of separation less the cost of its two cuts, which is the potential's less what the bare slabs gain in DFT. Band edges are those of the unstrained bulk crystals in HSE06, plus any spin–orbit shift from r²SCAN in VASP, lined up by the atoms' potentials in each slab's middle, and followed to the interface along any field there.", "check_against_measurements": {"summary": "The barriers were compared with published measurements on 249 pairs, whatever face was measured and with a pair's two barriers related by its measured gap, and were 0.45 eV off for electrons and 0.53 for holes (root mean square), with the largest misses on wide gaps. Their differences between two substrates under one metal beat predicting none, though for electrons only narrowly without the gaps of over 5 eV, but those between two metals on one substrate didn't: they were 0.44 eV off against 0.38, though 70% of those measured at 0.2 eV or more had the right sign. The works were compared with those of 62 pairs, mostly from liquid drops on ceramics or glass and then raised by 28% (the median by which the solid metals' calculated surface energies exceed their liquids' measured surface tensions), and were 0.76 J/m² too high on average, most of all on nitrides, SiC and diamond, and their differences were worse than predicting none (1.04 against 0.54 J/m²). The dipole is unchecked. Where two metals' barriers were calculated to differ by 0.65 eV or more, the measured difference was typically a third of that, so a ranking of metals is the calculation's, and may not hold in real contacts. The 25 electron barriers that were calculated at 0.6 eV or less, with 1.5 eV or more for holes, were 0.5 eV too low on average. About a fifth of the library was added after this comparison: most of its magnets, ordered alloys and semimetals, every crystal of over 24 atoms, and those with Pr, Nd or a noble gas. Eleven electron barriers with those metals, seven of them Cr's, were then 0.77 eV off, or 0.43 without Cr on BN, which was 2.2 eV too low. Three more were stopped unfinished.", "properties": {"electron barrier": {"bar": "missed, with an error in a change of substrate of 0.63 eV, against a bar of 0.40 and 1.31 for predicting no change", "least_change_taken_as_resolved": "0.65 eV"}, "hole barrier": {"bar": "missed, with an error in a change of substrate of 0.80 eV, against a bar of 0.40 and 1.71 for predicting no change", "least_change_taken_as_resolved": "0.8 eV"}}, "failed": {"a barrier's change between two metals on one substrate": "an error of 0.44 eV, against a bar of 0.40 and 0.38 for predicting no change", "work of separation": "an error in a change of 1.04 J/m², against a bar of 0.45 and 0.54 for predicting no change"}}, "known_limit": "Against measurements of liquid metals on crystals with a gap, this method's works of separation did worse than predicting no change. They are those of ideal, clean faces, and can be many times the measured ones, above all on diamond, SiC and nitrides.", "warnings": ["Nothing tests how far the two crystals would react in time, or whether this interface could be grown. Other faces, endings or oxygen contents can give very different values."], "caution": "Some of these results are doubtful; see the notes after them.", "substrate": {"formula": "BaTiO3", "space_group": "P4mm", "lattice_lengths_A": [3.976, 3.976, 4.038], "face": "(210)", "cells_in_the_ending": 1, "outer_planes_before_relaxing": "TiO₂, BaO at 0.9 Å, TiO₂ at 1.8 Å, BaO at 2.7 Å", "on_the_relaxed_bare_face": "each element's outermost atom lies at a depth of 0.0 Å for O, 0.4 Å for Ti and 1.1 Å for Ba", "hse06_gap_eV": 3.28, "r2scan_rvv10_gap_without_spin_orbit_coupling_eV": 2.21, "spin_orbit_coupling_included": true, "bare_ionisation_energy_eV": 6.37, "bare_electron_affinity_eV": 3.09}, "film": {"formula": "Ti5Te4", "space_group": "I4/m", "lattice_lengths_A": [10.152, 10.152, 3.738], "face": "(110)", "cells_in_the_ending": 1, "outer_planes_before_relaxing": "TiTe, Te at 0.8 Å, Ti at 2.0 Å, Ti at 2.4 Å", "on_the_relaxed_bare_face": "each element's outermost atom lies at a depth of 0.0 Å for Te and 0.6 Å for Ti", "note": "The lattice lengths are the unstrained crystal's, and the bare levels the strained film's.", "bare_work_function_eV": 3.82}, "fit": "4 cells of Ti₅Te₄(110) on 3 of BaTiO₃(210), with [1-13] along [1-20], in 107.7 Å² and 237 atoms; the film is strained by +2.8% and −2.4% in the plane and +0.0% along its normal", "values": {"electron_barrier_eV": 0.1, "hole_barrier_eV": 3.18, "work_of_separation_J_per_m2": 1.05, "shortest_distance_across_A": 1.81, "interface_dipole_eV": 0.63}, "standard_errors": {"electron_barrier_eV": 0.2, "hole_barrier_eV": 0.2, "interface_dipole_eV": 0.2}, "definitions": {"electron_barrier_eV": "The substrate's conduction edge less the Fermi level.", "hole_barrier_eV": "The Fermi level less the substrate's valence edge.", "work_of_separation_J_per_m2": "The energy to part the interface into two relaxed slabs, with the film still strained.", "shortest_distance_across_A": "The shortest distance between an atom of the substrate and one of the film.", "interface_dipole_eV": "How far joining raises the film's levels against the substrate's, from where a common vacuum level puts them.", "standard_errors": "Rough allowances for tied endings, a field in a slab, charge in r²SCAN's bands or a semimetal's gap on the k-mesh. They aren't statistical, and leave out the method's own error."}, "search": ["the learned potential PET-MAD, with D3's dispersion, relaxed 64 placings of 2 pairs of endings, and has a work of separation of 1.24 J/m² for this one", "BaTiO₃ ends, before relaxing and in one cell of its face, in TiO₂, BaO at 0.9 Å, TiO₂ at 1.8 Å, BaO at 2.7 Å", "Ti₅Te₄ ends, before relaxing and in one cell of its face, in TiTe, Te at 0.8 Å, Ti at 2.0 Å, Ti at 2.4 Å"], "other_endings": ["in the same DFT with BaTiO₃ ending in BaO, TiO₂ at 0.9 Å, BaO at 1.8 Å, TiO₂ at 2.7 Å, which ranks 0.12 J/m² behind: electron barrier 0.07 eV, hole barrier 3.21 eV, dipole +1.72 eV and work of separation 0.93 J/m², with a bare ionisation energy of 5.32 eV for BaTiO₃ and Ti–O nearest across (its joined cell's furthest atom, of O, moved 2.86 Å; less sure, for charge in r²SCAN's own bands, a rearranged joined cell and a rearranged bare slab)"], "bonding": "shortest distance across 1.81 Å (Ti–O, the film's atom first); contacts within 1.17 times their covalent radii and 0.7 Å of both atoms' shortest: Ti–O 3.7 per nm² at 1.81–2.15 Å, Te–Ti 2.8 per nm² at 2.70–3.09 Å, Te–Ba 3.7 per nm² at 3.35–3.94 Å", "structure": {"cell_A": [[0.0, 8.891, 0.0], [-12.114, 0.0, 0.0], [0.0, 0.0, 46.08]], "symbols": "Ba O Ti O O Ba O Ti O O Ba O Ti O O Ba O Ti O O Ba O Ti O O Ba O Ti O O Ba O Ti O O Ba O Ti O O Ba O Ti O O Ba O Ti O O Ba O Ti O O Ba O Ti O O Ba O Ti O O Ba O Ti O O Ba O Ti O O Ba O Ti O O Ba O Ti O O Ba O Ti O O Ba O Ti O O Ba O Ti O O Ba O Ti O O Ba O Ti O O Ba O Ti O O Ba O Ti O O Ba O Ti O O Ba O Ti O O Ba O Ti O O Ba O Ti O O Ba O Ti O O Ba O Ti O O Ba O Ti O O Ba O Ti O O Ba O Ti O O Te Ti Te Ti Ti Ti Te Ti Te Te Ti Te Ti Ti Ti Te Ti Te Te Ti Te Ti Ti Ti Te Ti Te Te Ti Te Ti Ti Ti Te Ti Te Te Ti Te Ti Ti Ti Te Ti Te Te Ti Te Ti Ti Ti Te Ti Te Te Ti Te Ti Ti Ti Te Ti Te Te Ti Te Ti Ti Ti Te Ti Te", "substrate_atoms": 165, "positions_from_the_learned_potential_A": [[-8.1, 5.44, 6.82], [-6.11, 1.15, 6.69], [-6.02, 2.57, 7.67], [-4.11, 2.9, 7.48], [-6.1, 7.04, 7.54], [-8.06, 0.02, 8.12], [-6.12, 4.55, 8.28], [-6.03, 6.31, 9.25], [-4.11, 6.26, 9.29], [-6.1, 1.81, 9.33], [-8.07, 3.61, 10.22], [-6.12, 8.04, 10.17], [-5.96, 0.86, 11.09], [-4.14, 0.89, 11.05], [-6.1, 5.32, 11.09], [-8.06, 7.11, 11.96], [-6.1, 2.67, 11.96], [-5.99, 4.45, 12.85], [-4.12, 4.45, 12.85], [-6.1, 0.0, 12.85], [-8.06, 1.78, 13.74], [-6.1, 6.22, 13.74], [-5.99, 8.0, 14.63], [-4.12, 8.0, 14.63], [-6.1, 3.56, 14.63], [-8.06, 5.33, 15.52], [-6.1, 0.89, 15.52], [-5.99, 2.67, 16.41], [-4.12, 2.67, 16.41], [-6.1, 7.11, 16.41], [-8.06, 0.0, 17.3], [-6.1, 4.45, 17.3], [-5.99, 6.22, 18.18], [-4.12, 6.22, 18.18], [-6.1, 1.78, 18.18], [-8.06, 3.56, 19.07], [-6.1, 8.0, 19.07], [-5.99, 0.89, 19.96], [-4.12, 0.89, 19.96], [-6.1, 5.33, 19.96], [-8.03, 7.15, 20.85], [-6.1, 2.7, 20.89], [-6.01, 4.52, 21.71], [-4.1, 4.44, 21.81], [-6.11, 0.04, 21.68], [-8.05, 1.73, 22.53], [-6.12, 6.19, 22.59], [-5.93, 7.99, 23.68], [-4.06, 7.97, 23.47], [-6.26, 3.58, 23.61], [-8.06, 5.51, 24.6], [-6.02, 0.94, 24.34], [-6.31, 2.55, 25.14], [-5.11, 3.68, 25.99], [-6.06, 7.04, 25.12], [-4.06, 5.44, 6.82], [-2.07, 1.15, 6.69], [-1.98, 2.57, 7.67], [-0.07, 2.9, 7.48], [-2.06, 7.04, 7.54], [-4.03, 0.02, 8.12], [-2.08, 4.55, 8.28], [-1.99, 6.31, 9.25], [-0.08, 6.26, 9.29], [-2.06, 1.81, 9.33], [-4.03, 3.61, 10.22], [-2.08, 8.04, 10.17], [-1.92, 0.86, 11.09], [-0.1, 0.89, 11.05], [-2.07, 5.32, 11.09], [-4.03, 7.11, 11.96], [-2.06, 2.67, 11.96], [-1.95, 4.45, 12.85], [-0.08, 4.45, 12.85], [-2.06, 0.0, 12.85], [-4.03, 1.78, 13.74], [-2.06, 6.22, 13.74], [-1.95, 8.0, 14.63], [-0.08, 8.0, 14.63], [-2.06, 3.56, 14.63], [-4.03, 5.33, 15.52], [-2.06, 0.89, 15.52], [-1.95, 2.67, 16.41], [-0.08, 2.67, 16.41], [-2.06, 7.11, 16.41], [-4.03, 0.0, 17.3], [-2.06, 4.45, 17.3], [-1.95, 6.22, 18.18], [-0.08, 6.22, 18.18], [-2.06, 1.78, 18.18], [-4.03, 3.56, 19.07], [-2.06, 8.0, 19.07], [-1.95, 0.89, 19.96], [-0.08, 0.89, 19.96], [-2.06, 5.33, 19.96], [-4.07, 7.15, 20.85], [-2.06, 2.67, 20.92], [-2.01, 4.5, 21.65], [-0.12, 4.43, 21.8], [-2.06, 0.0, 21.78], [-4.06, 1.75, 22.6], [-2.06, 6.18, 22.68], [-1.96, 8.0, 23.47], [-0.15, 8.0, 23.43], [-2.11, 3.5, 23.79], [-4.04, 5.44, 24.49], [-2.09, 0.8, 24.49], [-1.66, 2.4, 25.13], [-12.0, 2.67, 25.25], [-1.94, 6.81, 25.5], [-0.03, 5.44, 6.82], [-10.15, 1.15, 6.69], [-10.06, 2.57, 7.67], [-8.14, 2.9, 7.48], [-10.14, 7.04, 7.54], [-12.1, 0.02, 8.12], [-10.16, 4.55, 8.28], [-10.07, 6.31, 9.25], [-8.15, 6.26, 9.29], [-10.14, 1.81, 9.33], [-12.1, 3.61, 10.22], [-10.16, 8.04, 10.17], [-10.0, 0.86, 11.09], [-8.17, 0.89, 11.05], [-10.14, 5.32, 11.09], [-12.1, 7.11, 11.96], [-10.14, 2.67, 11.96], [-10.03, 4.45, 12.85], [-8.16, 4.45, 12.85], [-10.14, 0.0, 12.85], [-12.1, 1.78, 13.74], [-10.14, 6.22, 13.74], [-10.03, 8.0, 14.63], [-8.16, 8.0, 14.63], [-10.14, 3.56, 14.63], [-12.1, 5.33, 15.52], [-10.14, 0.89, 15.52], [-10.03, 2.67, 16.41], [-8.16, 2.67, 16.41], [-10.14, 7.11, 16.41], [-12.1, 0.0, 17.3], [-10.14, 4.45, 17.3], [-10.03, 6.22, 18.18], [-8.16, 6.22, 18.18], [-10.14, 1.78, 18.18], [-12.1, 3.56, 19.07], [-10.14, 8.0, 19.07], [-10.03, 0.89, 19.96], [-8.16, 0.89, 19.96], [-10.14, 5.33, 19.96], [-12.1, 7.12, 20.82], [-10.13, 2.69, 20.93], [-9.99, 4.5, 21.69], [-8.18, 4.48, 21.75], [-10.15, 0.0, 21.74], [-12.08, 1.76, 22.53], [-10.15, 6.22, 22.7], [-10.02, 8.01, 23.5], [-8.22, 7.97, 23.53], [-9.98, 3.64, 23.74], [-12.1, 5.39, 24.31], [-10.09, 0.95, 24.31], [-10.06, 2.47, 25.16], [-8.13, 2.58, 25.67], [-10.45, 7.46, 25.34], [-11.61, 0.39, 39.39], [-2.85, 4.39, 38.86], [-3.13, 1.68, 38.6], [-1.45, 8.72, 37.42], [-1.58, 5.83, 36.9], [-1.73, 2.94, 36.53], [-0.04, 1.07, 35.36], [-0.32, 7.27, 34.74], [-3.62, 2.32, 34.54], [-1.02, 8.17, 32.21], [-4.32, 3.22, 32.01], [-1.6, 2.75, 31.46], [-12.0, 0.9, 30.24], [-3.03, 4.69, 29.88], [-3.2, 1.84, 29.38], [-1.43, 0.02, 28.13], [-10.83, 8.1, 27.03], [-2.14, 3.65, 27.46], [-2.53, 7.05, 39.39], [-5.88, 2.16, 38.86], [-6.16, 8.35, 38.6], [-4.48, 6.5, 37.42], [-4.61, 3.6, 36.9], [-4.76, 0.72, 36.53], [-3.07, 7.74, 35.36], [-3.35, 5.05, 34.74], [-6.65, 0.1, 34.54], [-4.05, 5.94, 32.21], [-7.35, 1.0, 32.01], [-4.6, 0.53, 31.4], [-2.86, 7.56, 30.2], [-6.17, 2.38, 29.85], [-6.24, 8.38, 29.42], [-4.49, 6.54, 28.16], [-1.72, 6.4, 27.24], [-5.16, 1.06, 27.5], [-5.55, 4.83, 39.39], [-8.9, 8.83, 38.86], [-9.19, 6.13, 38.6], [-7.5, 4.28, 37.42], [-7.64, 1.38, 36.9], [-7.79, 7.39, 36.53], [-6.1, 5.52, 35.36], [-6.38, 2.83, 34.74], [-9.68, 6.77, 34.54], [-7.08, 3.72, 32.21], [-10.38, 7.66, 32.01], [-7.66, 7.21, 31.44], [-5.91, 5.38, 30.28], [-9.13, 0.23, 29.82], [-9.3, 6.35, 29.39], [-7.62, 4.45, 28.32], [-4.98, 3.8, 27.86], [-8.1, 7.96, 27.4], [-8.58, 2.61, 39.39], [-11.93, 6.61, 38.86], [-0.11, 3.9, 38.6], [-10.53, 2.06, 37.42], [-10.67, 8.05, 36.9], [-10.81, 5.16, 36.53], [-9.12, 3.29, 35.36], [-9.41, 0.61, 34.74], [-0.6, 4.55, 34.54], [-10.1, 1.5, 32.21], [-1.29, 5.44, 32.01], [-10.67, 4.99, 31.4], [-9.07, 3.02, 30.2], [-0.01, 6.93, 29.78], [-0.15, 3.91, 29.45], [-10.62, 2.0, 28.1], [-7.86, 1.81, 27.66], [-11.16, 5.45, 27.5]], "relaxed_positions_A": [[-8.1, 5.44, 6.82], [-6.11, 1.15, 6.69], [-6.02, 2.57, 7.67], [-4.11, 2.9, 7.48], [-6.1, 7.04, 7.54], [-8.06, 0.02, 8.12], [-6.12, 4.55, 8.28], [-6.03, 6.31, 9.25], [-4.11, 6.26, 9.29], [-6.1, 1.81, 9.33], [-8.07, 3.61, 10.22], [-6.12, 8.04, 10.17], [-5.96, 0.86, 11.09], [-4.14, 0.89, 11.05], [-6.1, 5.32, 11.09], [-8.06, 7.11, 11.96], [-6.1, 2.67, 11.96], [-5.99, 4.45, 12.85], [-4.12, 4.45, 12.85], [-6.1, 0.0, 12.85], [-8.06, 1.78, 13.74], [-6.1, 6.22, 13.74], [-5.99, 8.0, 14.63], [-4.12, 8.0, 14.63], [-6.1, 3.56, 14.63], [-8.06, 5.33, 15.52], [-6.1, 0.89, 15.52], [-5.99, 2.67, 16.41], [-4.12, 2.67, 16.41], [-6.1, 7.11, 16.41], [-8.06, 0.0, 17.3], [-6.1, 4.45, 17.3], [-5.99, 6.22, 18.18], [-4.12, 6.22, 18.18], [-6.1, 1.78, 18.18], [-8.06, 3.56, 19.07], [-6.1, 8.0, 19.07], [-5.99, 0.89, 19.96], [-4.12, 0.89, 19.96], [-6.1, 5.33, 19.96], [-8.03, 7.15, 20.86], [-6.1, 2.69, 20.87], [-6.02, 4.51, 21.74], [-4.1, 4.43, 21.81], [-6.11, 0.04, 21.67], [-8.04, 1.73, 22.53], [-6.11, 6.19, 22.59], [-5.93, 8.01, 23.68], [-4.06, 7.98, 23.47], [-6.27, 3.58, 23.59], [-8.04, 5.52, 24.62], [-6.01, 0.96, 24.32], [-6.3, 2.55, 25.17], [-5.19, 3.77, 26.0], [-6.05, 7.05, 25.11], [-4.06, 5.44, 6.82], [-2.07, 1.15, 6.69], [-1.98, 2.57, 7.67], [-0.07, 2.9, 7.48], [-2.06, 7.04, 7.54], [-4.03, 0.02, 8.12], [-2.08, 4.55, 8.28], [-1.99, 6.31, 9.25], [-0.08, 6.26, 9.29], [-2.06, 1.81, 9.33], [-4.03, 3.61, 10.22], [-2.08, 8.04, 10.17], [-1.92, 0.86, 11.09], [-0.1, 0.89, 11.05], [-2.07, 5.32, 11.09], [-4.03, 7.11, 11.96], [-2.06, 2.67, 11.96], [-1.95, 4.45, 12.85], [-0.08, 4.45, 12.85], [-2.06, 0.0, 12.85], [-4.03, 1.78, 13.74], [-2.06, 6.22, 13.74], [-1.95, 8.0, 14.63], [-0.08, 8.0, 14.63], [-2.06, 3.56, 14.63], [-4.03, 5.33, 15.52], [-2.06, 0.89, 15.52], [-1.95, 2.67, 16.41], [-0.08, 2.67, 16.41], [-2.06, 7.11, 16.41], [-4.03, 0.0, 17.3], [-2.06, 4.45, 17.3], [-1.95, 6.22, 18.18], [-0.08, 6.22, 18.18], [-2.06, 1.78, 18.18], [-4.03, 3.56, 19.07], [-2.06, 8.0, 19.07], [-1.95, 0.89, 19.96], [-0.08, 0.89, 19.96], [-2.06, 5.33, 19.96], [-4.07, 7.14, 20.86], [-2.07, 2.67, 20.9], [-2.01, 4.5, 21.66], [-0.11, 4.42, 21.8], [-2.07, 0.01, 21.77], [-4.05, 1.75, 22.6], [-2.07, 6.19, 22.66], [-1.97, 8.0, 23.49], [-0.16, 8.01, 23.42], [-2.12, 3.51, 23.78], [-4.06, 5.45, 24.47], [-2.09, 0.82, 24.49], [-1.65, 2.42, 25.13], [-11.99, 2.71, 25.23], [-1.95, 6.8, 25.47], [-0.03, 5.44, 6.82], [-10.15, 1.15, 6.69], [-10.06, 2.57, 7.67], [-8.14, 2.9, 7.48], [-10.14, 7.04, 7.54], [-12.1, 0.02, 8.12], [-10.16, 4.55, 8.28], [-10.07, 6.31, 9.25], [-8.15, 6.26, 9.29], [-10.14, 1.81, 9.33], [-12.1, 3.61, 10.22], [-10.16, 8.04, 10.17], [-10.0, 0.86, 11.09], [-8.17, 0.89, 11.05], [-10.14, 5.32, 11.09], [-12.1, 7.11, 11.96], [-10.14, 2.67, 11.96], [-10.03, 4.45, 12.85], [-8.16, 4.45, 12.85], [-10.14, 0.0, 12.85], [-12.1, 1.78, 13.74], [-10.14, 6.22, 13.74], [-10.03, 8.0, 14.63], [-8.16, 8.0, 14.63], [-10.14, 3.56, 14.63], [-12.1, 5.33, 15.52], [-10.14, 0.89, 15.52], [-10.03, 2.67, 16.41], [-8.16, 2.67, 16.41], [-10.14, 7.11, 16.41], [-12.1, 0.0, 17.3], [-10.14, 4.45, 17.3], [-10.03, 6.22, 18.18], [-8.16, 6.22, 18.18], [-10.14, 1.78, 18.18], [-12.1, 3.56, 19.07], [-10.14, 8.0, 19.07], [-10.03, 0.89, 19.96], [-8.16, 0.89, 19.96], [-10.14, 5.33, 19.96], [-12.1, 7.12, 20.83], [-10.13, 2.69, 20.92], [-9.99, 4.49, 21.7], [-8.16, 4.48, 21.74], [-10.16, 0.01, 21.73], [-12.09, 1.75, 22.52], [-10.14, 6.23, 22.7], [-10.03, 8.01, 23.53], [-8.21, 7.98, 23.53], [-9.96, 3.66, 23.73], [-12.1, 5.4, 24.3], [-10.08, 1.0, 24.26], [-10.06, 2.49, 25.14], [-8.14, 2.62, 25.66], [-10.48, 7.51, 25.34], [-11.59, 0.34, 39.44], [-2.83, 4.34, 38.91], [-3.11, 1.64, 38.65], [-1.43, 8.68, 37.47], [-1.56, 5.78, 36.96], [-1.71, 2.89, 36.59], [-0.02, 1.02, 35.42], [-0.3, 7.23, 34.8], [-3.6, 2.28, 34.6], [-1.0, 8.12, 32.26], [-4.3, 3.17, 32.06], [-1.58, 2.72, 31.48], [-11.97, 0.85, 30.28], [-2.98, 4.7, 29.91], [-3.17, 1.79, 29.41], [-1.41, -0.03, 28.18], [-10.88, 8.1, 27.08], [-2.16, 3.61, 27.49], [-2.51, 7.01, 39.44], [-5.85, 2.12, 38.91], [-6.14, 8.3, 38.65], [-4.45, 6.45, 37.47], [-4.59, 3.56, 36.96], [-4.74, 0.67, 36.59], [-3.05, 7.69, 35.42], [-3.33, 5.01, 34.8], [-6.63, 0.06, 34.6], [-4.03, 5.9, 32.26], [-7.33, 0.95, 32.06], [-4.59, 0.5, 31.42], [-2.86, 7.53, 30.23], [-6.2, 2.34, 29.88], [-6.21, 8.34, 29.44], [-4.46, 6.51, 28.21], [-1.75, 6.39, 27.22], [-5.14, 1.04, 27.51], [-5.53, 4.78, 39.44], [-8.88, 8.79, 38.91], [-9.17, 6.08, 38.65], [-7.48, 4.23, 37.47], [-7.62, 1.34, 36.96], [-7.76, 7.34, 36.59], [-6.08, 5.47, 35.42], [-6.36, 2.78, 34.8], [-9.66, 6.72, 34.6], [-7.06, 3.68, 32.26], [-10.36, 7.62, 32.06], [-7.65, 7.17, 31.46], [-5.9, 5.35, 30.31], [-9.13, 0.22, 29.84], [-9.31, 6.34, 29.4], [-7.64, 4.42, 28.39], [-5.03, 3.79, 27.89], [-8.12, 7.97, 27.44], [-8.56, 2.56, 39.44], [-11.91, 6.56, 38.91], [-0.08, 3.86, 38.65], [-10.51, 2.01, 37.47], [-10.65, 8.0, 36.96], [-10.79, 5.12, 36.59], [-9.1, 3.25, 35.42], [-9.39, 0.56, 34.8], [-0.57, 4.5, 34.6], [-10.08, 1.45, 32.26], [-1.27, 5.4, 32.06], [-10.67, 4.96, 31.43], [-9.08, 2.99, 30.25], [-0.02, 6.88, 29.82], [-0.15, 3.88, 29.46], [-10.62, 1.96, 28.13], [-7.85, 1.83, 27.64], [-11.19, 5.44, 27.52]], "largest_force_eV_per_A": 0.052}, "notes_on_the_results": {"warnings": ["The Fermi level has reached r²SCAN's own conduction band, whose carriers hold it back, so the barriers are less sure. The edges are read just behind the relaxed atoms.", "The joined cell has rearranged, moving an atom of O in BaTiO₃ by 1.7 Å, and another search could end elsewhere."]}, "run_times": ["structure search with the learned potential PET-MAD and D3 (237 atoms): 1,041 s on 16 vCPUs (AMD EPYC).", "r²SCAN+rVV10 potentials and edges of a bulk crystal in our DFT code (5 atoms): 7 s on 16 vCPUs (Intel Xeon).", "HSE06 band edges of a bulk crystal in our DFT code (5 atoms): 14 s on 16 vCPUs (Intel Xeon).", "r²SCAN+rVV10 relaxation of a slab in our DFT code, 5 runs (72 to 237 atoms): 131 to 2,158 s each on 16 vCPUs (AMD EPYC, Intel Xeon).", "r²SCAN+rVV10 single point of a slab in our DFT code, 2 runs (237 atoms): 401 to 782 s each on 60 vCPUs (AMD EPYC, Intel Xeon).", "r²SCAN+rVV10 single point of a slab in our DFT code, 3 runs (72 to 165 atoms): 163 to 783 s each on 16 vCPUs (AMD EPYC, Intel Xeon)."]}